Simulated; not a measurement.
{"capacitor": "A film of polar (Pca2₁) Hf₀.₅Zr₀.₅O₂ (111), 6 cation planes thick, at the polar bulk's lattice, between Ir(111) electrodes, polarised upwards, with one O vacancy just above cation plane 4 (by its place in the cubic fluorite), on a site that is threefold in the bulk", "model": "It's a periodic stack at 0 K, which starts as one domain with abrupt, coherent interfaces, though the search may move their outermost anions. One slab of the electrode joins the film's top to the next image's bottom, which shorts the capacitor. The cell's area is 45.3 Å², each plane has 4 of the film's cations, and the electrodes are strained onto it. The alloy is one ordered arrangement, with the same composition in every layer, so its gap can differ from a random alloy's. Unless a change is named, the film starts stoichiometric, with each face ending in a whole plane of O, one for each outermost cation. Its polar axis is at about 55° to its normal. Polarisation is counted from the cubic fluorite's, with every O kept between its two planes of cations.", "method": "Plane-wave PAW DFT in VASP 6.6.1 at 520 eV, with 4 irreducible k-points, Gaussian smearing of 0.15 eV and no spin. For each face the learned potential PET-MAD proposed structures, from a basin-hopping search of the registry and the outermost atoms' places, at one orientation of the electrode. Where it found several low ones, they were ranked by three DFT steps each, in a film of 4 cation planes whose middle was held as in the bulk. The whole stack's atoms and its third cell vector were then relaxed in r²SCAN+rVV10, with PET-MAD proposing the steps. Every other method is a single point on that structure. In that relaxed stack PET-MAD tried 2 anions to take. After three DFT steps its best starts had 0.82 eV, 0.00 eV and 0.95 eV (from the unrelaxed site) over the one that was relaxed in r²SCAN+rVV10, as a neutral cell. The defect repeats every 45 Å² (2.2×10¹⁴ cm⁻²), with its nearest image 7.1 Å away. A defect can trade electrons with the electrodes, and a charged one is then a sheet of charge, which can cost more than a dilute one would. The O goes to O₂ at 0 K, with no zero-point energy or correction of the molecule's binding. Where atoms took each other's sites, the defect is given where it ended. The emptied site is carried with the cation planes beside it. The bands' shifts are those of the electrostatic potential at the cations. A barrier is the distance from the Fermi level to the film's band edge, extrapolated to its outermost cations along the straight line of the electrostatic potential at its middle's atoms, whose slope is the field. In a polar (001) fluorite that line is fitted with a tail from each face, which falls to 31% a plane, so its field is the one that the middle would have without the faces' distortions. r²SCAN+rVV10's edges are those of a crystal that repeats the film's middle, on a Γ-centred mesh and without spin–orbit coupling. A layer's offset is null where it lacks a fifth or more of the bulk's anions.", "known_errors": "These energies have no measured values to be checked against. Faces of nearly the same energy can have very different barriers, and the search can miss a lower one. Between HfO₂, Hf₀.₅Zr₀.₅O₂ and ZrO₂ on one electrode, beyond the usual shift between those films, 30% of the barriers differed by over 0.25 eV (14% of their mean), and the worst by 2.5 eV, which can reverse the change on switching. So such a difference may come from the face that was found, and not from the film or electrode.", "numerical_checks": "The relaxation took 17 DFT points, and left a largest force of 0.024 eV/Å. A single point with spin ended with no moment over 0.05 µB.", "doubts": ["Some of these results are doubtful; see the notes after them."], "the_film's_bulk": {"lattice": "stress-free", "atoms_in_its_cell": 12, "that_cell's_r²SCAN+rVV10_edges_A": [5.245, 5.035, 5.057], "angles_deg": [90.0, 90.0, 90.0], "gaps_eV": {"r²SCAN+rVV10": 4.59, "PBEsol": 4.03, "LDA": 3.97, "RPBE": 4.14, "TASK": 5.33, "HSE06": 5.75}, "the_polar_phase's_r²SCAN+rVV10_polarisation_across_the_film_uC_per_cm2": 31.9, "its_PBEsol_optical_permittivity": 5.31}, "the_electrodes": {"crystal": "fcc Ir", "face": "Ir(111)", "r²SCAN+rVV10_bulk_a_b_c_A": [3.847, 3.847, 3.847], "principal_strains_to_fit_the_film_percent": [1.8, -0.8], "atomic_planes": 5, "atoms_in_its_first_plane": {"Ir": 7}}, "energy_to_make_it_eV": {"r²SCAN+rVV10": 4.16, "PBEsol": 3.74, "LDA": 4.02, "RPBE": 3.64, "the_methods_agree_in_sign": "yes", "PBEsol_on_a_finer_k-mesh": 3.74}, "without_the_defect": {"outcome": "It stays polar, with 106% of the bulk's polarisation across its middle.", "r²SCAN+rVV10_barriers_at_the_bottom_and_top_eV": {"for_electrons": [2.14, 2.28], "for_holes": [2.43, 2.29]}, "r²SCAN+rVV10_upward_field_MV_per_cm": 1.0}, "r²SCAN+rVV10_surroundings": {"the_emptied_site": {"height_above_the_bottom_cation_plane_A": 8.55, "its_nearest_atoms_before_A": "Zr 2.04; Hf 2.12; Zr 2.16; O 2.52; O 2.71; O 2.74; O 2.78; O 2.79", "and_after_A": "O 1.46; Zr 1.95; O 2.03; O 2.05; Zr 2.13; Hf 2.49; O 2.75; O 2.78"}, "electrons_that_the_electrode's_own_atoms_gain_at_the_bottom_and_top_by_Bader": [0.81, 0.09], "cation_planes_from_the_bottom": {"height_A": [0.0, 2.88, 5.85, 8.79, 11.75, 14.69], "cations'_offset_above_their_layer's_anions_A": [-0.18, -0.11, -0.09, 0.06, 0.19, 0.27], "that_offset_in_the_bulk_A": [0.17, 0.17, 0.17, 0.17, 0.17, 0.17], "states_at_the_Fermi_level_per_eV_and_cation": [0.062, 0.0033, 0.00016, 0.00018, 0.0037, 0.068], "cations'_mean_Bader_charge_e": [2.56, 2.67, 2.68, 2.67, 2.67, 2.54], "that_offset_without_the_defect_A": [0.13, 0.18, 0.18, 0.18, 0.17, 0.24], "the_defect's_shift_of_the_bands_against_the_Fermi_level_eV": [0.02, -0.02, -0.29, -0.34, -0.31, -0.09]}}, "r²SCAN+rVV10_structure": {"formula": "O47Hf12Zr12Ir35", "cell_A": [[-3.486, 6.227, 0.0], [-7.27, 0.0, 0.0], [-4.027, -1.598, 29.044]], "only_these_atoms_are_printed": "those within 4.5 Å of the defect", "the_emptied_site_x_y_z_A": [-5.8, 5.43, 8.55], "atoms_x_y_z_A": "O -5.49 5.55 5.75; Hf -7.18 4.43 5.86; Zr -3.69 4.44 5.90; Zr -1.96 1.33 5.91; O -5.34 3.19 6.54; O -7.08 0.23 6.55; O -3.91 0.58 6.65; O -9.19 3.55 6.87; O -6.92 4.65 8.04; O -1.86 1.12 8.08; O -3.94 4.61 8.25; O -5.67 1.34 8.28; Zr -3.91 0.31 8.72; Hf -7.36 0.33 8.75; Zr -5.53 3.33 8.80; Hf -2.00 3.38 8.90; O -3.66 2.29 9.37; O -9.07 5.37 9.51; O -7.46 2.62 9.58; O -0.85 0.29 10.61; O -5.09 3.81 10.76; O -3.56 0.12 10.86; Hf -3.85 2.16 11.56; Hf -5.46 5.41 11.98; O -7.24 4.18 12.31"}, "notes_on_the_results": {"doubts": ["The polar offset reversed at cation planes 1, 2 and 3, so the energy includes that change in the film itself.", "Atoms near the defect ended up to 1.3 Å from their sites, so the energy includes their moving, and it may be spread over several sites.", "Atoms of the film over 6 Å from the defect moved by up to 1.2 Å, so the energy includes a change in the film itself.", "At one face or both, the electrode's atoms moved by a median of up to 0.9 Å against the film, so the energy includes its sliding or rearranging."]}, "run_times": ["r²SCAN+rVV10 relaxation of the film's bulk crystal in VASP (12 atoms): 830 s on 32 vCPUs (AMD EPYC).", "r²SCAN+rVV10, PBEsol, LDA, RPBE, TASK band edges of the film's bulk crystal in VASP (12 atoms): 117 s on 32 vCPUs (AMD EPYC).", "HSE06 band edges of the film's bulk crystal in VASP (12 atoms): 3,415 s on 32 vCPUs (AMD EPYC).", "r²SCAN+rVV10 Berry phases and PBEsol optical permittivity of the film's bulk crystal in VASP (12 atoms): 938 s on 32 vCPUs (AMD EPYC).", "r²SCAN+rVV10 relaxation of an electrode's bulk crystal in VASP (4 atoms): 359 s on 16 vCPUs (AMD EPYC).", "r²SCAN+rVV10 relaxation and single points of a molecule in VASP (2 atoms): 313 s on 16 vCPUs (AMD EPYC).", "search for an interface's structure with the learned potential PET-MAD, 2 runs (71 atoms): 267 to 488 s each on 32 vCPUs (AMD EPYC, Intel Xeon).", "first relaxation of a capacitor with the learned potential PET-MAD, 5 runs (83 to 107 atoms): 11 to 18 s each on 8 vCPUs (AMD EPYC, Intel Xeon).", "r²SCAN+rVV10 relaxation of a capacitor in VASP, with steps from PET-MAD, 11 runs (83 to 107 atoms): 908 to 4,462 s each on 32 vCPUs (AMD EPYC, Intel Xeon).", "search for a defect's site with the learned potential PET-MAD (107 atoms): 240 s on 32 vCPUs (AMD EPYC).", "r²SCAN+rVV10 single point of a capacitor in VASP, with Bader charges by critic2, 2 runs (106 to 107 atoms): 871 to 960 s each on 32 vCPUs (AMD EPYC).", "PBEsol, LDA, RPBE single points of a capacitor in VASP, 2 runs (106 to 107 atoms): 667 to 674 s each on 32 vCPUs (AMD EPYC).", "PBEsol single point of a capacitor in VASP, 2 runs (106 to 107 atoms): 717 to 824 s each on 32 vCPUs (AMD EPYC).", "r²SCAN+rVV10 single point of a capacitor with spin in VASP, 2 runs (106 to 107 atoms): 1,402 to 1,985 s each on 32 vCPUs (AMD EPYC, Intel Xeon).", "TASK single point of a capacitor in VASP (107 atoms): 919 s on 32 vCPUs (AMD EPYC).", "r²SCAN+rVV10 band edges and Berry phase of a crystal that repeats the film's middle in VASP (12 atoms): 64 s on 32 vCPUs (Intel Xeon)."]}